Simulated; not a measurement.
{"series": "Crystals of Co and O", "what_changes": "the composition, and with it the structure", "about": "These values are gathered from the members' own records, and the series may have further members that aren't given here. A pair of members is compared in the methods that have both. The methods disagree on it if two put it in opposite orders, each by more than any stated margin, and it's otherwise too close to tell if one is within that margin. Signs are counted likewise. A percentage is null where the mean size is within the margin. Agreement between methods doesn't show that they're right.", "quantities": [{"quantity": "the static energy of formation from the elements, in eV an atom", "methods_and_checks": ["Plane-wave PAW DFT, with no Hubbard U or spin–orbit coupling. rev-vdW-DF2 made the structures, and the other functionals are single points on those. Each energy had a search for lower electronic states, and is extrapolated to no smearing. optB88-vdW is close kin to rev-vdW-DF2, so their agreement shows little, and RPBE has no dispersion, which leaves layered and molecular crystals strained or unbound. O is counted from the free molecule. This sort of solid hasn't been checked against measurements here."], "members": [{"member": "CoO in R3m (160)", "rev-vdW-DF2": -0.791, "r²SCAN+rVV10": -1.167, "optB88-vdW": -0.906, "RPBE": -0.623}, {"member": "Co3O4 in Fd-3m (227)", "rev-vdW-DF2": -1.169, "r²SCAN+rVV10": -1.434, "optB88-vdW": -1.275, "RPBE": -0.865}, {"member": "CoO2 in P-3m1 (164)", "rev-vdW-DF2": -0.993, "r²SCAN+rVV10": -1.063, "optB88-vdW": -1.072, "RPBE": -0.681}], "agreement": {"margin": 0.01, "all methods": {"on_each_member's_sign": {"agree": 3, "disagree": 0}, "on_each_pair's_order": {"agree": 2, "disagree": 1}}, "r²SCAN+rVV10 against rev-vdW-DF2": {"on_each_member's_sign": {"agree": 3, "disagree": 0}, "on_each_pair's_order": {"agree": 2, "disagree": 1}, "mean_difference": -0.237, "mean_absolute_difference_as_percent_of_the_mean_size": 24.1, "mean_absolute_difference_in_changes_between_members_as_percent_of_their_mean_size": 81.0}, "optB88-vdW against rev-vdW-DF2": {"on_each_member's_sign": {"agree": 3, "disagree": 0}, "on_each_pair's_order": {"agree": 3, "disagree": 0}, "mean_difference": -0.1, "mean_absolute_difference_as_percent_of_the_mean_size": 10.2, "mean_absolute_difference_in_changes_between_members_as_percent_of_their_mean_size": 9.5}, "RPBE against rev-vdW-DF2": {"on_each_member's_sign": {"agree": 3, "disagree": 0}, "on_each_pair's_order": {"agree": 3, "disagree": 0}, "mean_difference": 0.261, "mean_absolute_difference_as_percent_of_the_mean_size": 26.5, "mean_absolute_difference_in_changes_between_members_as_percent_of_their_mean_size": 38.1}}}]}